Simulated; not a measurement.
{"series": "Thermal ALD on Ir(211) from Ir(CH2CHCH2)(CO)3", "what_changes": "the co-reactant", "about": "These values are gathered from the members' own records, and the series may have further members that aren't given here. A pair of members is compared in the methods that have both. The methods disagree on it if two put it in opposite orders, each by more than any stated margin, and it's otherwise too close to tell if one is within that margin. Signs are counted likewise. A percentage is null where the mean size is within the margin. Agreement between methods doesn't show that they're right.", "quantities": [{"quantity": "the lowest temperature at which the film grows, limited or not, in K", "methods_and_checks": ["Our own mean-field simulations of thermal ALD on one face of the film, every 25 °C from 50 to 650 °C, with rate constants from plane-wave DFT: rev-vdW-DF2's structures and vibrations, and each functional's single points. Doses are 10 Pa of the precursor for 2 s and 100 Pa of each co-reactant for 10 s. optB88-vdW is close kin to rev-vdW-DF2, and RPBE has no dispersion, which can give a molecule a false barrier to landing. The model has only the film's own surface and buries free carbon only where a quantity says so, so it can miss the decomposition that ends a real window. It assumes that by-products never return, so that an uphill cycle can run, that a dose of Si or B limits itself, and that just one layer of a compound film can react in a cycle, and mixes freely. It also assumes that H and a co-reactant's own species don't crowd the precursor's, though in DFT's layers they do. Many windows rest on that, so a note gives rev-vdW-DF2's value with shared crowding where it differs. Each cycle has its own list of steps, whose choice can change a carbon-bearing precursor's growth hundreds of times, and decide whether there is any. A full layer can jam, since a step's products need their whole size in it, which can give a false lack of growth. Growth can be very sensitive to those sizes: making one residue 7% smaller cut one cycle's a hundredfold, and giving fragments that differ only in H their own sizes, in place of one, moved some onsets by over 200 K, in several functionals alike. Growth counts as the film's where it's near its composition, the precursor doesn't go on depositing with its residues, and no one foreign solid stays favoured, with over one atom a nm² of its foreign elements on the face, through all the doses (in unlimited growth, the precursor's) of the last cycle, or of most of the last ones where they swing. One usually is after some dose, so a real film may be impure. Growth doesn't count as self-limited where a longer dose of the precursor, or of a co-reactant with Al or Zn, was found to raise the deposit steeply, to several layers. All four functionals put every checked deposition from a halide, a carbonyl or RuO4 too far uphill, by about half of its enthalpy's mean size, so a lack of growth, or etching, may be false even where they agree. This model missed our pass mark against published processes (70% of each outcome right, and temperatures within 50 K, better than guessing their median and 75% in order). So did an earlier version, whose cases guided its changes. It ran at its own doses, on flat faces, and is fitted to no case, but wasn't built blind to any. Growth counted, self-limited or not, at any temperature that the paper tried, unless one foreign solid stayed favoured. The figures are rev-vdW-DF2's. Its new cases are too few for a pass. Of 6 processes that grew the metal, it grew it in 3, but all of those are just old cases with one more dose. In 6 that grew an oxide or a nitride, it grew no metal, but nothing else either. For 7 precursors, its temperatures of decomposition were a mean 219 K from the published ones (42% of the absolute temperature; +162 K with its sign), or 120 K (23%; +40 K) if their carbon can become graphite, against 85 K for guessing their median. Many of the published ones are only upper bounds, and one is disputed. On the old cases, which are no test of the changes, it grew the metal in 19 of the 24 that did (RPBE in 4, and rev-vdW-DF2 in 2 if every adsorbate crowds every other), and wrongly in 3 of the 11 that didn't. It was off by 78 K (16%; +58 K) in 18 lowest reported temperatures of growth, against 47 K for guessing, and by 267 K (50%; +255 K) in 8 of decomposition, or 126 K (24%; +37 K) with graphite, against 86 K. Temperatures outside 50 to 650 °C count as those ends, and without graphite 9 of the 15 precursors didn't decompose below 650 °C. Most of the processes that grew the metal burn the ligands of Ru, Rh or Ir, and none confirms the model's growth from a chloride, or of a silicide or an aluminide. The model also missed our pass mark on published processes for Co, Cu, Ni, Pt, W and four nitrides, with no silicide or aluminide among them. They were listed beforehand, but the model was then changed after runs on closely related cycles, and a few weren't calculated. In rev-vdW-DF2 it grew the metal in 13 of 15 that did (7 if every adsorbate crowds every other, and 4 in RPBE), though two of those were only a Cu precursor's own decomposition. The count stayed at 13 until more of nitrogen's steps were added, which made it 14, but that came after these results had been seen, so the gain is no test. It grew the metal in just 2 of 12 more that had been set aside as poorer tests. It grew a conducting nitride in 2 of 10 that did, and only from 450 °C. Of 28 that gave an oxide, another nitride or nothing, it wrongly grew the conductor in 11 (4 with that crowding), and nothing in 14. With O₂ or O₃ as the only co-reactant, all 12 processes of Co, Cu, Ni and W really gave oxides, but it gave the metal in 7. It was off by a mean 122 K (23% of the absolute temperature; +89 K with its sign) in 11 lowest reported temperatures of growth, most of all on the nitrides, against 79 K for guessing their median. In 11 temperatures of decomposition, many only bounds and none on Cu or Ni, it was off by 264 K (51%; +264 K), or 135 K (26%; +84 K) with graphite, against 66 K. Those figures count as 650 °C the 2 that didn't grow below that, and the 7 that didn't decompose (1 with graphite)."], "members": [{"member": "CH3OH", "note": "None up to 923 K in rev-vdW-DF2, r²SCAN+rVV10, optB88-vdW and RPBE. The cycles already deposit from 323 K in rev-vdW-DF2 (solid C), 323 K in r²SCAN+rVV10 (solid C), 323 K in optB88-vdW (solid C) and 498 K in RPBE (solid C), and only the favouring of that solid keeps this from counting. How much of it would form wasn't calculated. In the model all sites are alike, and each fragment and top has the best place that was found, so on this face every site can act as the step's edge, and the terraces have no paths of their own. As the precursor lands, a ligand already lets go of much of its hold on the metal, so its binding includes that, and its first barriers aren't those of the whole molecule. Whether a search finds such a form is partly chance, and can make similar precursors' binding differ by over 2 eV. The precursor's carbon has no sink in the model's main runs, so any that stays shuts the face, and limits the growth by assumption. A lack of deposition by the precursor alone, or a window's upper end, is therefore no sign that it's stable. In the other limit, if its carbon can also become graphite with no barrier, which may be too easy, the precursor alone first goes on depositing at 50 °C in rev-vdW-DF2. Only bare C atoms and chains become graphite, so any other fragments can jam the face, and delay that by over 100 K. Growth counts as self-limited at 250 to 275 °C in rev-vdW-DF2; 125 and 250 to 275 °C in r²SCAN+rVV10; 250 to 275 °C in optB88-vdW, though it's unlimited at a lower temperature. Only thresholds tell the two apart, so it may still rise in step with the dose. "}, {"member": "H2", "note": "None up to 923 K in rev-vdW-DF2 and optB88-vdW. Perhaps lower in r²SCAN+rVV10 and RPBE. With shared crowding, 323 K. The cycles already deposit from 323 K in rev-vdW-DF2 (solid C) and 323 K in optB88-vdW (solid C), and only the favouring of that solid keeps this from counting. How much of it would form wasn't calculated. In the model all sites are alike, and each fragment and top has the best place that was found, so on this face every site can act as the step's edge, and the terraces have no paths of their own. As the precursor lands, a ligand already lets go of much of its hold on the metal, so its binding includes that, and its first barriers aren't those of the whole molecule. Whether a search finds such a form is partly chance, and can make similar precursors' binding differ by over 2 eV. The precursor's carbon has no sink in the model's main runs, so any that stays shuts the face, and limits the growth by assumption. A lack of deposition by the precursor alone, or a window's upper end, is therefore no sign that it's stable. In the other limit, if its carbon can also become graphite with no barrier, which may be too easy, the precursor alone first goes on depositing at 50 °C in rev-vdW-DF2. Only bare C atoms and chains become graphite, so any other fragments can jam the face, and delay that by over 100 K.", "r²SCAN+rVV10": 323.0, "RPBE": 323.0}, {"member": "H2O", "note": "None up to 923 K in rev-vdW-DF2, r²SCAN+rVV10 and optB88-vdW. The cycles already deposit from 323 K in rev-vdW-DF2 (solid C), 323 K in r²SCAN+rVV10 (solid C), 323 K in optB88-vdW (solid C) and 498 K in RPBE (solid C), and only the favouring of that solid keeps this from counting. How much of it would form wasn't calculated. In the model all sites are alike, and each fragment and top has the best place that was found, so on this face every site can act as the step's edge, and the terraces have no paths of their own. As the precursor lands, a ligand already lets go of much of its hold on the metal, so its binding includes that, and its first barriers aren't those of the whole molecule. Whether a search finds such a form is partly chance, and can make similar precursors' binding differ by over 2 eV. The precursor's carbon has no sink in the model's main runs, so any that stays shuts the face, and limits the growth by assumption. A lack of deposition by the precursor alone, or a window's upper end, is therefore no sign that it's stable. In the other limit, if its carbon can also become graphite with no barrier, which may be too easy, the precursor alone first goes on depositing at 50 °C in rev-vdW-DF2. Only bare C atoms and chains become graphite, so any other fragments can jam the face, and delay that by over 100 K. Growth counts as self-limited at 250 °C in rev-vdW-DF2; 250 °C in r²SCAN+rVV10; 250 to 275 °C in optB88-vdW; 250 to 650 °C in RPBE, though it's unlimited at a lower temperature. Only thresholds tell the two apart, so it may still rise in step with the dose. ", "RPBE": 573.0}, {"member": "HCOOH", "note": "None up to 923 K in rev-vdW-DF2, r²SCAN+rVV10, optB88-vdW and RPBE. The cycles already deposit from 323 K in rev-vdW-DF2 (solid C), 323 K in r²SCAN+rVV10 (solid C), 323 K in optB88-vdW (solid C) and 498 K in RPBE (solid C), and only the favouring of that solid keeps this from counting. How much of it would form wasn't calculated. In the model all sites are alike, and each fragment and top has the best place that was found, so on this face every site can act as the step's edge, and the terraces have no paths of their own. As the precursor lands, a ligand already lets go of much of its hold on the metal, so its binding includes that, and its first barriers aren't those of the whole molecule. Whether a search finds such a form is partly chance, and can make similar precursors' binding differ by over 2 eV. The precursor's carbon has no sink in the model's main runs, so any that stays shuts the face, and limits the growth by assumption. A lack of deposition by the precursor alone, or a window's upper end, is therefore no sign that it's stable. In the other limit, if its carbon can also become graphite with no barrier, which may be too easy, the precursor alone first goes on depositing at 50 °C in rev-vdW-DF2. Only bare C atoms and chains become graphite, so any other fragments can jam the face, and delay that by over 100 K. Growth counts as self-limited at 250 to 275 °C in rev-vdW-DF2; 125 and 250 to 275 °C in r²SCAN+rVV10; 250 to 275 °C in optB88-vdW; 625 to 650 °C in RPBE, though it's unlimited at a lower temperature. Only thresholds tell the two apart, so it may still rise in step with the dose. "}, {"member": "N2H4", "note": "None up to 923 K in rev-vdW-DF2, r²SCAN+rVV10 and optB88-vdW. The cycles already deposit from 323 K in rev-vdW-DF2 (solid C), 323 K in r²SCAN+rVV10 (solid C), 323 K in optB88-vdW (solid C) and 348 K in RPBE (solid C), and only the favouring of that solid keeps this from counting. How much of it would form wasn't calculated. In the model all sites are alike, and each fragment and top has the best place that was found, so on this face every site can act as the step's edge, and the terraces have no paths of their own. As the precursor lands, a ligand already lets go of much of its hold on the metal, so its binding includes that, and its first barriers aren't those of the whole molecule. Whether a search finds such a form is partly chance, and can make similar precursors' binding differ by over 2 eV. The precursor's carbon has no sink in the model's main runs, so any that stays shuts the face, and limits the growth by assumption. A lack of deposition by the precursor alone, or a window's upper end, is therefore no sign that it's stable. In the other limit, if its carbon can also become graphite with no barrier, which may be too easy, the precursor alone first goes on depositing at 50 °C in rev-vdW-DF2. Only bare C atoms and chains become graphite, so any other fragments can jam the face, and delay that by over 100 K. Growth counts as self-limited at 100 to 225 °C in rev-vdW-DF2; 125 to 175 °C in r²SCAN+rVV10; 100 to 225 °C in optB88-vdW; 250 to 650 °C in RPBE, though it's unlimited at a lower temperature. Only thresholds tell the two apart, so it may still rise in step with the dose. At 250 °C in RPBE the cycles don't settle, but swing, and their mean is given. Such swings need the model's uniform layer, and may not be real.", "RPBE": 523.0}, {"member": "NH3", "note": "None up to 923 K in rev-vdW-DF2, r²SCAN+rVV10 and optB88-vdW. The cycles already deposit from 323 K in rev-vdW-DF2 (solid C), 323 K in r²SCAN+rVV10 (solid C), 323 K in optB88-vdW (solid C) and 498 K in RPBE (solid C), and only the favouring of that solid keeps this from counting. How much of it would form wasn't calculated. In the model all sites are alike, and each fragment and top has the best place that was found, so on this face every site can act as the step's edge, and the terraces have no paths of their own. As the precursor lands, a ligand already lets go of much of its hold on the metal, so its binding includes that, and its first barriers aren't those of the whole molecule. Whether a search finds such a form is partly chance, and can make similar precursors' binding differ by over 2 eV. The precursor's carbon has no sink in the model's main runs, so any that stays shuts the face, and limits the growth by assumption. A lack of deposition by the precursor alone, or a window's upper end, is therefore no sign that it's stable. In the other limit, if its carbon can also become graphite with no barrier, which may be too easy, the precursor alone first goes on depositing at 50 °C in rev-vdW-DF2. Only bare C atoms and chains become graphite, so any other fragments can jam the face, and delay that by over 100 K. Growth counts as self-limited at 100 and 150 to 250 °C in rev-vdW-DF2; 125 to 250 °C in r²SCAN+rVV10; 150 to 275 °C in optB88-vdW; 300 to 650 °C in RPBE, though it's unlimited at a lower temperature. Only thresholds tell the two apart, so it may still rise in step with the dose. ", "RPBE": 573.0}, {"member": "O2", "note": "None up to 923 K in rev-vdW-DF2, r²SCAN+rVV10, optB88-vdW and RPBE. With shared crowding, 348 K. The cycles already deposit from 323 K in rev-vdW-DF2 (solid C), 323 K in r²SCAN+rVV10 (solid C), 323 K in optB88-vdW (solid C) and 348 K in RPBE (solid C), and only the favouring of that solid keeps this from counting. How much of it would form wasn't calculated. In the model all sites are alike, and each fragment and top has the best place that was found, so on this face every site can act as the step's edge, and the terraces have no paths of their own. As the precursor lands, a ligand already lets go of much of its hold on the metal, so its binding includes that, and its first barriers aren't those of the whole molecule. Whether a search finds such a form is partly chance, and can make similar precursors' binding differ by over 2 eV. The precursor's carbon has no sink in the model's main runs, so any that stays shuts the face, and limits the growth by assumption. A lack of deposition by the precursor alone, or a window's upper end, is therefore no sign that it's stable. In the other limit, if its carbon can also become graphite with no barrier, which may be too easy, the precursor alone first goes on depositing at 50 °C in rev-vdW-DF2. Only bare C atoms and chains become graphite, so any other fragments can jam the face, and delay that by over 100 K. IrO2 or IrO3 leaves as fast as its vapour pressure in the model allows at 325 to 650 °C in rev-vdW-DF2; 500 to 650 °C in r²SCAN+rVV10; 325 to 650 °C in optB88-vdW. That rate is an upper bound, and the pressure can be several powers of ten off, so any etching, onset or end of growth there is unsure. Growth counts as self-limited at 175 to 250 °C in rev-vdW-DF2; 125 and 200 to 250 °C in r²SCAN+rVV10; 175 to 250 °C in optB88-vdW, though it's unlimited at a lower temperature. Only thresholds tell the two apart, so it may still rise in step with the dose. At 225 °C in rev-vdW-DF2; 250 °C in r²SCAN+rVV10 the cycles don't settle, but swing, and their mean is given. Such swings need the model's uniform layer, and may not be real. Up to 400 °C the film is etched as IrO3 in only some functionals (125 to 400 °C in RPBE), so that may be their error. At 125 °C that gas's vapour pressure is about 1e-15 Pa in rev-vdW-DF2, 1e-22 Pa in r²SCAN+rVV10, 1e-16 Pa in optB88-vdW and 1e4 Pa in RPBE. In rev-vdW-DF2 at 125 to 475 °C the cycles leave over 1.5 units of adsorbed oxide on each nm². It's crowded by its footprint, a rough rule on which the growth can depend strongly."}, {"member": "O2 and then H2", "note": "None up to 923 K in rev-vdW-DF2, r²SCAN+rVV10 and optB88-vdW. Perhaps lower in RPBE. With shared crowding, 348 K. The cycles already deposit from 323 K in rev-vdW-DF2 (solid C), 323 K in r²SCAN+rVV10 (solid C) and 323 K in optB88-vdW (solid C), and only the favouring of that solid keeps this from counting. How much of it would form wasn't calculated. In the model all sites are alike, and each fragment and top has the best place that was found, so on this face every site can act as the step's edge, and the terraces have no paths of their own. As the precursor lands, a ligand already lets go of much of its hold on the metal, so its binding includes that, and its first barriers aren't those of the whole molecule. Whether a search finds such a form is partly chance, and can make similar precursors' binding differ by over 2 eV. The precursor's carbon has no sink in the model's main runs, so any that stays shuts the face, and limits the growth by assumption. A lack of deposition by the precursor alone, or a window's upper end, is therefore no sign that it's stable. In the other limit, if its carbon can also become graphite with no barrier, which may be too easy, the precursor alone first goes on depositing at 50 °C in rev-vdW-DF2. Only bare C atoms and chains become graphite, so any other fragments can jam the face, and delay that by over 100 K. IrO2 or IrO3 leaves as fast as its vapour pressure in the model allows at 325 to 650 °C in rev-vdW-DF2; 500 to 650 °C in r²SCAN+rVV10; 325 to 650 °C in optB88-vdW. That rate is an upper bound, and the pressure can be several powers of ten off, so any etching, onset or end of growth there is unsure. Up to 400 °C the film is etched as IrO3 in only some functionals (200 to 400 °C in RPBE), so that may be their error. At 200 °C that gas's vapour pressure is about 1e-11 Pa in rev-vdW-DF2, 1e-17 Pa in r²SCAN+rVV10, 1e-11 Pa in optB88-vdW and 1e5 Pa in RPBE.", "RPBE": 323.0}, {"member": "O3", "note": "None up to 923 K in optB88-vdW and RPBE. Perhaps lower in r²SCAN+rVV10. With shared crowding, none. The cycles already deposit from 323 K in rev-vdW-DF2 (solid C) and 323 K in optB88-vdW (solid C), and only the favouring of that solid keeps this from counting. How much of it would form wasn't calculated. At 250 °C, in most or all of the last cycles, rev-vdW-DF2 favours solid C after Ir(CH2CHCH2)(CO)3, by 1.16 eV an atom; and IrO2 after O3, by 1.14 eV an atom. The model keeps such atoms on top, for another dose to remove, so a real film may be less pure, or that solid. In the model all sites are alike, and each fragment and top has the best place that was found, so on this face every site can act as the step's edge, and the terraces have no paths of their own. As the precursor lands, a ligand already lets go of much of its hold on the metal, so its binding includes that, and its first barriers aren't those of the whole molecule. Whether a search finds such a form is partly chance, and can make similar precursors' binding differ by over 2 eV. The precursor's carbon has no sink in the model's main runs, so any that stays shuts the face, and limits the growth by assumption. A lack of deposition by the precursor alone, or a window's upper end, is therefore no sign that it's stable. In the other limit, if its carbon can also become graphite with no barrier, which may be too easy, the precursor alone first goes on depositing at 50 °C in rev-vdW-DF2. Only bare C atoms and chains become graphite, so any other fragments can jam the face, and delay that by over 100 K. IrO2 or IrO3 leaves as fast as its vapour pressure in the model allows at 325 and 400 to 650 °C in rev-vdW-DF2; 500 to 650 °C in r²SCAN+rVV10; 325 to 650 °C in optB88-vdW; 75 °C in RPBE. That rate is an upper bound, and the pressure can be several powers of ten off, so any etching, onset or end of growth there is unsure. Growth counts as self-limited at 175 to 250 °C in rev-vdW-DF2; 175 to 250 °C in optB88-vdW, though it's unlimited at a lower temperature. Only thresholds tell the two apart, so it may still rise in step with the dose. At 225 °C in rev-vdW-DF2; 250 °C in r²SCAN+rVV10 the cycles don't settle, but swing, and their mean is given. Such swings need the model's uniform layer, and may not be real. Up to 400 °C the film is etched as IrO3 in only some functionals (50 to 400 °C in RPBE), so that may be their error. At 50 °C that gas's vapour pressure is about 1e-21 Pa in rev-vdW-DF2, 1e-30 Pa in r²SCAN+rVV10, 1e-22 Pa in optB88-vdW and 1e2 Pa in RPBE. In rev-vdW-DF2 at 50 to 100 and 175 to 475 °C the cycles leave over 1.5 units of adsorbed oxide on each nm². It's crowded by its footprint, a rough rule on which the growth can depend strongly. Near or below the simulated amounts of O*, DFT's layers rebuild the face or react, so their saturation is unsure, and a real face may go on reacting.", "rev-vdW-DF2": 498.0, "r²SCAN+rVV10": 323.0}, {"member": "O3 and then H2", "note": "None up to 923 K in rev-vdW-DF2, optB88-vdW and RPBE. Perhaps lower in r²SCAN+rVV10. The cycles already deposit from 323 K in rev-vdW-DF2 (solid C) and 323 K in optB88-vdW (solid C), and only the favouring of that solid keeps this from counting. How much of it would form wasn't calculated. In the model all sites are alike, and each fragment and top has the best place that was found, so on this face every site can act as the step's edge, and the terraces have no paths of their own. As the precursor lands, a ligand already lets go of much of its hold on the metal, so its binding includes that, and its first barriers aren't those of the whole molecule. Whether a search finds such a form is partly chance, and can make similar precursors' binding differ by over 2 eV. The precursor's carbon has no sink in the model's main runs, so any that stays shuts the face, and limits the growth by assumption. A lack of deposition by the precursor alone, or a window's upper end, is therefore no sign that it's stable. In the other limit, if its carbon can also become graphite with no barrier, which may be too easy, the precursor alone first goes on depositing at 50 °C in rev-vdW-DF2. Only bare C atoms and chains become graphite, so any other fragments can jam the face, and delay that by over 100 K. IrO2 or IrO3 leaves as fast as its vapour pressure in the model allows at 325 and 400 to 650 °C in rev-vdW-DF2; 500 to 650 °C in r²SCAN+rVV10; 325 to 650 °C in optB88-vdW; 75 °C in RPBE. That rate is an upper bound, and the pressure can be several powers of ten off, so any etching, onset or end of growth there is unsure. Up to 400 °C the film is etched as IrO3 in only some functionals (50 to 400 °C in RPBE), so that may be their error. At 50 °C that gas's vapour pressure is about 1e-21 Pa in rev-vdW-DF2, 1e-30 Pa in r²SCAN+rVV10, 1e-22 Pa in optB88-vdW and 1e2 Pa in RPBE.", "r²SCAN+rVV10": 323.0}]}, {"quantity": "the width of the film's window of self-limited growth up to 400 °C, in K (25 for each temperature in it)", "methods_and_checks": ["Our own mean-field simulations of thermal ALD on one face of the film, every 25 °C from 50 to 650 °C, with rate constants from plane-wave DFT: rev-vdW-DF2's structures and vibrations, and each functional's single points. Doses are 10 Pa of the precursor for 2 s and 100 Pa of each co-reactant for 10 s. optB88-vdW is close kin to rev-vdW-DF2, and RPBE has no dispersion, which can give a molecule a false barrier to landing. The model has only the film's own surface and buries free carbon only where a quantity says so, so it can miss the decomposition that ends a real window. It assumes that by-products never return, so that an uphill cycle can run, that a dose of Si or B limits itself, and that just one layer of a compound film can react in a cycle, and mixes freely. It also assumes that H and a co-reactant's own species don't crowd the precursor's, though in DFT's layers they do. Many windows rest on that, so a note gives rev-vdW-DF2's value with shared crowding where it differs. Each cycle has its own list of steps, whose choice can change a carbon-bearing precursor's growth hundreds of times, and decide whether there is any. A full layer can jam, since a step's products need their whole size in it, which can give a false lack of growth. Growth can be very sensitive to those sizes: making one residue 7% smaller cut one cycle's a hundredfold, and giving fragments that differ only in H their own sizes, in place of one, moved some onsets by over 200 K, in several functionals alike. Growth counts as the film's where it's near its composition, the precursor doesn't go on depositing with its residues, and no one foreign solid stays favoured, with over one atom a nm² of its foreign elements on the face, through all the doses (in unlimited growth, the precursor's) of the last cycle, or of most of the last ones where they swing. One usually is after some dose, so a real film may be impure. Growth doesn't count as self-limited where a longer dose of the precursor, or of a co-reactant with Al or Zn, was found to raise the deposit steeply, to several layers. All four functionals put every checked deposition from a halide, a carbonyl or RuO4 too far uphill, by about half of its enthalpy's mean size, so a lack of growth, or etching, may be false even where they agree. This model missed our pass mark against published processes (70% of each outcome right, and temperatures within 50 K, better than guessing their median and 75% in order). So did an earlier version, whose cases guided its changes. It ran at its own doses, on flat faces, and is fitted to no case, but wasn't built blind to any. Growth counted, self-limited or not, at any temperature that the paper tried, unless one foreign solid stayed favoured. The figures are rev-vdW-DF2's. Its new cases are too few for a pass. Of 6 processes that grew the metal, it grew it in 3, but all of those are just old cases with one more dose. In 6 that grew an oxide or a nitride, it grew no metal, but nothing else either. For 7 precursors, its temperatures of decomposition were a mean 219 K from the published ones (42% of the absolute temperature; +162 K with its sign), or 120 K (23%; +40 K) if their carbon can become graphite, against 85 K for guessing their median. Many of the published ones are only upper bounds, and one is disputed. On the old cases, which are no test of the changes, it grew the metal in 19 of the 24 that did (RPBE in 4, and rev-vdW-DF2 in 2 if every adsorbate crowds every other), and wrongly in 3 of the 11 that didn't. It was off by 78 K (16%; +58 K) in 18 lowest reported temperatures of growth, against 47 K for guessing, and by 267 K (50%; +255 K) in 8 of decomposition, or 126 K (24%; +37 K) with graphite, against 86 K. Temperatures outside 50 to 650 °C count as those ends, and without graphite 9 of the 15 precursors didn't decompose below 650 °C. Most of the processes that grew the metal burn the ligands of Ru, Rh or Ir, and none confirms the model's growth from a chloride, or of a silicide or an aluminide. The model also missed our pass mark on published processes for Co, Cu, Ni, Pt, W and four nitrides, with no silicide or aluminide among them. They were listed beforehand, but the model was then changed after runs on closely related cycles, and a few weren't calculated. In rev-vdW-DF2 it grew the metal in 13 of 15 that did (7 if every adsorbate crowds every other, and 4 in RPBE), though two of those were only a Cu precursor's own decomposition. The count stayed at 13 until more of nitrogen's steps were added, which made it 14, but that came after these results had been seen, so the gain is no test. It grew the metal in just 2 of 12 more that had been set aside as poorer tests. It grew a conducting nitride in 2 of 10 that did, and only from 450 °C. Of 28 that gave an oxide, another nitride or nothing, it wrongly grew the conductor in 11 (4 with that crowding), and nothing in 14. With O₂ or O₃ as the only co-reactant, all 12 processes of Co, Cu, Ni and W really gave oxides, but it gave the metal in 7. It was off by a mean 122 K (23% of the absolute temperature; +89 K with its sign) in 11 lowest reported temperatures of growth, most of all on the nitrides, against 79 K for guessing their median. In 11 temperatures of decomposition, many only bounds and none on Cu or Ni, it was off by 264 K (51%; +264 K), or 135 K (26%; +84 K) with graphite, against 66 K. Those figures count as 650 °C the 2 that didn't grow below that, and the 7 that didn't decompose (1 with graphite)."], "members": [{"member": "CH3OH", "note": "In the model all sites are alike, and each fragment and top has the best place that was found, so on this face every site can act as the step's edge, and the terraces have no paths of their own. As the precursor lands, a ligand already lets go of much of its hold on the metal, so its binding includes that, and its first barriers aren't those of the whole molecule. Whether a search finds such a form is partly chance, and can make similar precursors' binding differ by over 2 eV. The precursor's carbon has no sink in the model's main runs, so any that stays shuts the face, and limits the growth by assumption. A lack of deposition by the precursor alone, or a window's upper end, is therefore no sign that it's stable. In the other limit, if its carbon can also become graphite with no barrier, which may be too easy, the precursor alone first goes on depositing at 50 °C in rev-vdW-DF2. Only bare C atoms and chains become graphite, so any other fragments can jam the face, and delay that by over 100 K. Growth counts as self-limited at 250 to 275 °C in rev-vdW-DF2; 125 and 250 to 275 °C in r²SCAN+rVV10; 250 to 275 °C in optB88-vdW, though it's unlimited at a lower temperature. Only thresholds tell the two apart, so it may still rise in step with the dose. ", "rev-vdW-DF2": 0.0, "r²SCAN+rVV10": 0.0, "optB88-vdW": 0.0, "RPBE": 0.0}, {"member": "H2", "note": "With shared crowding, 50 K. In the model all sites are alike, and each fragment and top has the best place that was found, so on this face every site can act as the step's edge, and the terraces have no paths of their own. As the precursor lands, a ligand already lets go of much of its hold on the metal, so its binding includes that, and its first barriers aren't those of the whole molecule. Whether a search finds such a form is partly chance, and can make similar precursors' binding differ by over 2 eV. The precursor's carbon has no sink in the model's main runs, so any that stays shuts the face, and limits the growth by assumption. A lack of deposition by the precursor alone, or a window's upper end, is therefore no sign that it's stable. In the other limit, if its carbon can also become graphite with no barrier, which may be too easy, the precursor alone first goes on depositing at 50 °C in rev-vdW-DF2. Only bare C atoms and chains become graphite, so any other fragments can jam the face, and delay that by over 100 K.", "rev-vdW-DF2": 0.0, "r²SCAN+rVV10": 0.0, "optB88-vdW": 0.0, "RPBE": 300.0}, {"member": "H2O", "note": "In the model all sites are alike, and each fragment and top has the best place that was found, so on this face every site can act as the step's edge, and the terraces have no paths of their own. As the precursor lands, a ligand already lets go of much of its hold on the metal, so its binding includes that, and its first barriers aren't those of the whole molecule. Whether a search finds such a form is partly chance, and can make similar precursors' binding differ by over 2 eV. The precursor's carbon has no sink in the model's main runs, so any that stays shuts the face, and limits the growth by assumption. A lack of deposition by the precursor alone, or a window's upper end, is therefore no sign that it's stable. In the other limit, if its carbon can also become graphite with no barrier, which may be too easy, the precursor alone first goes on depositing at 50 °C in rev-vdW-DF2. Only bare C atoms and chains become graphite, so any other fragments can jam the face, and delay that by over 100 K. Growth counts as self-limited at 250 °C in rev-vdW-DF2; 250 °C in r²SCAN+rVV10; 250 to 275 °C in optB88-vdW; 250 to 650 °C in RPBE, though it's unlimited at a lower temperature. Only thresholds tell the two apart, so it may still rise in step with the dose. ", "rev-vdW-DF2": 0.0, "r²SCAN+rVV10": 0.0, "optB88-vdW": 0.0, "RPBE": 125.0}, {"member": "HCOOH", "note": "In the model all sites are alike, and each fragment and top has the best place that was found, so on this face every site can act as the step's edge, and the terraces have no paths of their own. As the precursor lands, a ligand already lets go of much of its hold on the metal, so its binding includes that, and its first barriers aren't those of the whole molecule. Whether a search finds such a form is partly chance, and can make similar precursors' binding differ by over 2 eV. The precursor's carbon has no sink in the model's main runs, so any that stays shuts the face, and limits the growth by assumption. A lack of deposition by the precursor alone, or a window's upper end, is therefore no sign that it's stable. In the other limit, if its carbon can also become graphite with no barrier, which may be too easy, the precursor alone first goes on depositing at 50 °C in rev-vdW-DF2. Only bare C atoms and chains become graphite, so any other fragments can jam the face, and delay that by over 100 K. Growth counts as self-limited at 250 to 275 °C in rev-vdW-DF2; 125 and 250 to 275 °C in r²SCAN+rVV10; 250 to 275 °C in optB88-vdW; 625 to 650 °C in RPBE, though it's unlimited at a lower temperature. Only thresholds tell the two apart, so it may still rise in step with the dose. ", "rev-vdW-DF2": 0.0, "r²SCAN+rVV10": 0.0, "optB88-vdW": 0.0, "RPBE": 0.0}, {"member": "N2H4", "note": "In the model all sites are alike, and each fragment and top has the best place that was found, so on this face every site can act as the step's edge, and the terraces have no paths of their own. As the precursor lands, a ligand already lets go of much of its hold on the metal, so its binding includes that, and its first barriers aren't those of the whole molecule. Whether a search finds such a form is partly chance, and can make similar precursors' binding differ by over 2 eV. The precursor's carbon has no sink in the model's main runs, so any that stays shuts the face, and limits the growth by assumption. A lack of deposition by the precursor alone, or a window's upper end, is therefore no sign that it's stable. In the other limit, if its carbon can also become graphite with no barrier, which may be too easy, the precursor alone first goes on depositing at 50 °C in rev-vdW-DF2. Only bare C atoms and chains become graphite, so any other fragments can jam the face, and delay that by over 100 K. Growth counts as self-limited at 100 to 225 °C in rev-vdW-DF2; 125 to 175 °C in r²SCAN+rVV10; 100 to 225 °C in optB88-vdW; 250 to 650 °C in RPBE, though it's unlimited at a lower temperature. Only thresholds tell the two apart, so it may still rise in step with the dose. At 250 °C in RPBE the cycles don't settle, but swing, and their mean is given. Such swings need the model's uniform layer, and may not be real.", "rev-vdW-DF2": 0.0, "r²SCAN+rVV10": 0.0, "optB88-vdW": 0.0, "RPBE": 175.0}, {"member": "NH3", "note": "In the model all sites are alike, and each fragment and top has the best place that was found, so on this face every site can act as the step's edge, and the terraces have no paths of their own. As the precursor lands, a ligand already lets go of much of its hold on the metal, so its binding includes that, and its first barriers aren't those of the whole molecule. Whether a search finds such a form is partly chance, and can make similar precursors' binding differ by over 2 eV. The precursor's carbon has no sink in the model's main runs, so any that stays shuts the face, and limits the growth by assumption. A lack of deposition by the precursor alone, or a window's upper end, is therefore no sign that it's stable. In the other limit, if its carbon can also become graphite with no barrier, which may be too easy, the precursor alone first goes on depositing at 50 °C in rev-vdW-DF2. Only bare C atoms and chains become graphite, so any other fragments can jam the face, and delay that by over 100 K. Growth counts as self-limited at 100 and 150 to 250 °C in rev-vdW-DF2; 125 to 250 °C in r²SCAN+rVV10; 150 to 275 °C in optB88-vdW; 300 to 650 °C in RPBE, though it's unlimited at a lower temperature. Only thresholds tell the two apart, so it may still rise in step with the dose. ", "rev-vdW-DF2": 0.0, "r²SCAN+rVV10": 0.0, "optB88-vdW": 0.0, "RPBE": 125.0}, {"member": "O2", "note": "With shared crowding, 25 K. In the model all sites are alike, and each fragment and top has the best place that was found, so on this face every site can act as the step's edge, and the terraces have no paths of their own. As the precursor lands, a ligand already lets go of much of its hold on the metal, so its binding includes that, and its first barriers aren't those of the whole molecule. Whether a search finds such a form is partly chance, and can make similar precursors' binding differ by over 2 eV. The precursor's carbon has no sink in the model's main runs, so any that stays shuts the face, and limits the growth by assumption. A lack of deposition by the precursor alone, or a window's upper end, is therefore no sign that it's stable. In the other limit, if its carbon can also become graphite with no barrier, which may be too easy, the precursor alone first goes on depositing at 50 °C in rev-vdW-DF2. Only bare C atoms and chains become graphite, so any other fragments can jam the face, and delay that by over 100 K. IrO2 or IrO3 leaves as fast as its vapour pressure in the model allows at 325 to 650 °C in rev-vdW-DF2; 500 to 650 °C in r²SCAN+rVV10; 325 to 650 °C in optB88-vdW. That rate is an upper bound, and the pressure can be several powers of ten off, so any etching, onset or end of growth there is unsure. Growth counts as self-limited at 175 to 250 °C in rev-vdW-DF2; 125 and 200 to 250 °C in r²SCAN+rVV10; 175 to 250 °C in optB88-vdW, though it's unlimited at a lower temperature. Only thresholds tell the two apart, so it may still rise in step with the dose. At 225 °C in rev-vdW-DF2; 250 °C in r²SCAN+rVV10 the cycles don't settle, but swing, and their mean is given. Such swings need the model's uniform layer, and may not be real. Up to 400 °C the film is etched as IrO3 in only some functionals (125 to 400 °C in RPBE), so that may be their error. At 125 °C that gas's vapour pressure is about 1e-15 Pa in rev-vdW-DF2, 1e-22 Pa in r²SCAN+rVV10, 1e-16 Pa in optB88-vdW and 1e4 Pa in RPBE. In rev-vdW-DF2 at 125 to 475 °C the cycles leave over 1.5 units of adsorbed oxide on each nm². It's crowded by its footprint, a rough rule on which the growth can depend strongly.", "rev-vdW-DF2": 0.0, "r²SCAN+rVV10": 0.0, "optB88-vdW": 0.0, "RPBE": 0.0}, {"member": "O2 and then H2", "note": "In the model all sites are alike, and each fragment and top has the best place that was found, so on this face every site can act as the step's edge, and the terraces have no paths of their own. As the precursor lands, a ligand already lets go of much of its hold on the metal, so its binding includes that, and its first barriers aren't those of the whole molecule. Whether a search finds such a form is partly chance, and can make similar precursors' binding differ by over 2 eV. The precursor's carbon has no sink in the model's main runs, so any that stays shuts the face, and limits the growth by assumption. A lack of deposition by the precursor alone, or a window's upper end, is therefore no sign that it's stable. In the other limit, if its carbon can also become graphite with no barrier, which may be too easy, the precursor alone first goes on depositing at 50 °C in rev-vdW-DF2. Only bare C atoms and chains become graphite, so any other fragments can jam the face, and delay that by over 100 K. IrO2 or IrO3 leaves as fast as its vapour pressure in the model allows at 325 to 650 °C in rev-vdW-DF2; 500 to 650 °C in r²SCAN+rVV10; 325 to 650 °C in optB88-vdW. That rate is an upper bound, and the pressure can be several powers of ten off, so any etching, onset or end of growth there is unsure. Up to 400 °C the film is etched as IrO3 in only some functionals (200 to 400 °C in RPBE), so that may be their error. At 200 °C that gas's vapour pressure is about 1e-11 Pa in rev-vdW-DF2, 1e-17 Pa in r²SCAN+rVV10, 1e-11 Pa in optB88-vdW and 1e5 Pa in RPBE.", "rev-vdW-DF2": 0.0, "r²SCAN+rVV10": 0.0, "optB88-vdW": 0.0, "RPBE": 100.0}, {"member": "O3", "note": "With shared crowding, 0 K. At 250 °C, in most or all of the last cycles, rev-vdW-DF2 favours solid C after Ir(CH2CHCH2)(CO)3, by 1.16 eV an atom; and IrO2 after O3, by 1.14 eV an atom. The model keeps such atoms on top, for another dose to remove, so a real film may be less pure, or that solid. In the model all sites are alike, and each fragment and top has the best place that was found, so on this face every site can act as the step's edge, and the terraces have no paths of their own. As the precursor lands, a ligand already lets go of much of its hold on the metal, so its binding includes that, and its first barriers aren't those of the whole molecule. Whether a search finds such a form is partly chance, and can make similar precursors' binding differ by over 2 eV. The precursor's carbon has no sink in the model's main runs, so any that stays shuts the face, and limits the growth by assumption. A lack of deposition by the precursor alone, or a window's upper end, is therefore no sign that it's stable. In the other limit, if its carbon can also become graphite with no barrier, which may be too easy, the precursor alone first goes on depositing at 50 °C in rev-vdW-DF2. Only bare C atoms and chains become graphite, so any other fragments can jam the face, and delay that by over 100 K. IrO2 or IrO3 leaves as fast as its vapour pressure in the model allows at 325 and 400 to 650 °C in rev-vdW-DF2; 500 to 650 °C in r²SCAN+rVV10; 325 to 650 °C in optB88-vdW; 75 °C in RPBE. That rate is an upper bound, and the pressure can be several powers of ten off, so any etching, onset or end of growth there is unsure. Growth counts as self-limited at 175 to 250 °C in rev-vdW-DF2; 175 to 250 °C in optB88-vdW, though it's unlimited at a lower temperature. Only thresholds tell the two apart, so it may still rise in step with the dose. At 225 °C in rev-vdW-DF2; 250 °C in r²SCAN+rVV10 the cycles don't settle, but swing, and their mean is given. Such swings need the model's uniform layer, and may not be real. Up to 400 °C the film is etched as IrO3 in only some functionals (50 to 400 °C in RPBE), so that may be their error. At 50 °C that gas's vapour pressure is about 1e-21 Pa in rev-vdW-DF2, 1e-30 Pa in r²SCAN+rVV10, 1e-22 Pa in optB88-vdW and 1e2 Pa in RPBE. In rev-vdW-DF2 at 50 to 100 and 175 to 475 °C the cycles leave over 1.5 units of adsorbed oxide on each nm². It's crowded by its footprint, a rough rule on which the growth can depend strongly. Near or below the simulated amounts of O*, DFT's layers rebuild the face or react, so their saturation is unsure, and a real face may go on reacting.", "rev-vdW-DF2": 50.0, "r²SCAN+rVV10": 75.0, "optB88-vdW": 0.0, "RPBE": 0.0}, {"member": "O3 and then H2", "note": "In the model all sites are alike, and each fragment and top has the best place that was found, so on this face every site can act as the step's edge, and the terraces have no paths of their own. As the precursor lands, a ligand already lets go of much of its hold on the metal, so its binding includes that, and its first barriers aren't those of the whole molecule. Whether a search finds such a form is partly chance, and can make similar precursors' binding differ by over 2 eV. The precursor's carbon has no sink in the model's main runs, so any that stays shuts the face, and limits the growth by assumption. A lack of deposition by the precursor alone, or a window's upper end, is therefore no sign that it's stable. In the other limit, if its carbon can also become graphite with no barrier, which may be too easy, the precursor alone first goes on depositing at 50 °C in rev-vdW-DF2. Only bare C atoms and chains become graphite, so any other fragments can jam the face, and delay that by over 100 K. IrO2 or IrO3 leaves as fast as its vapour pressure in the model allows at 325 and 400 to 650 °C in rev-vdW-DF2; 500 to 650 °C in r²SCAN+rVV10; 325 to 650 °C in optB88-vdW; 75 °C in RPBE. That rate is an upper bound, and the pressure can be several powers of ten off, so any etching, onset or end of growth there is unsure. Up to 400 °C the film is etched as IrO3 in only some functionals (50 to 400 °C in RPBE), so that may be their error. At 50 °C that gas's vapour pressure is about 1e-21 Pa in rev-vdW-DF2, 1e-30 Pa in r²SCAN+rVV10, 1e-22 Pa in optB88-vdW and 1e2 Pa in RPBE.", "rev-vdW-DF2": 0.0, "r²SCAN+rVV10": 50.0, "optB88-vdW": 0.0, "RPBE": 0.0}], "agreement": {"margin": 25.0, "all methods but RPBE": {"on_each_member's_sign": {"agree": 0, "disagree": 0, "too_close_to_tell": 10}, "on_each_pair's_order": {"agree": 0, "disagree": 0, "too_close_to_tell": 45}}, "all methods": {"on_each_member's_sign": {"agree": 0, "disagree": 0, "too_close_to_tell": 10}, "on_each_pair's_order": {"agree": 0, "disagree": 10, "too_close_to_tell": 35}}, "r²SCAN+rVV10 against rev-vdW-DF2": {"on_each_member's_sign": {"agree": 1, "disagree": 0, "too_close_to_tell": 9}, "on_each_pair's_order": {"agree": 8, "disagree": 0, "too_close_to_tell": 37}, "mean_difference": 7.5, "mean_absolute_difference_as_percent_of_the_mean_size": null, "mean_absolute_difference_in_changes_between_members_as_percent_of_their_mean_size": null}, "optB88-vdW against rev-vdW-DF2": {"on_each_member's_sign": {"agree": 0, "disagree": 0, "too_close_to_tell": 10}, "on_each_pair's_order": {"agree": 0, "disagree": 0, "too_close_to_tell": 45}, "mean_difference": -5.0, "mean_absolute_difference_as_percent_of_the_mean_size": null, "mean_absolute_difference_in_changes_between_members_as_percent_of_their_mean_size": null}, "RPBE against rev-vdW-DF2": {"on_each_member's_sign": {"agree": 0, "disagree": 0, "too_close_to_tell": 10}, "on_each_pair's_order": {"agree": 0, "disagree": 5, "too_close_to_tell": 40}, "mean_difference": 77.5, "mean_absolute_difference_as_percent_of_the_mean_size": null, "mean_absolute_difference_in_changes_between_members_as_percent_of_their_mean_size": null}}}]}